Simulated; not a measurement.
{"series": "Single impacts of Cl at 5 eV on bare Ru(0001), along the normal", "what_changes": "the aim", "about": "These values are gathered from the members' own records, and the series may have further members that aren't given here. A pair of members is compared in the methods that have both. The methods disagree on it if two put it in opposite orders, each by more than any stated margin, and it's otherwise too close to tell if one is within that margin. Signs are counted likewise. A percentage is null where the mean size is within the margin. Agreement between methods doesn't show that they're right.", "quantities": [{"quantity": "the share of its energy that the projectile takes away, in %", "methods_and_checks": ["Each value is from one trajectory of a neutral atom into a slab at rest, by Born–Oppenheimer dynamics in VASP in the functional that is named. It hasn't been checked against measurements. The periodic cells are small, which can change what leaves and the damage. Such cells were tested against much larger ones with Ar, on a learned potential. Where either cell lost an atom off its top, both lost as many in about 70%. The counts of broken bonds differed by 28% of their mean. Bonds are judged by distance."], "members": [{"member": "a point 0.1 Å from the highest Ru atom", "note": "In r²SCAN: The Cl stays, and once relaxed lies 2.0 Å above the host's top, bonded to 3 Ru (2.49 to 2.52 Å). Nothing leaves within 409 fs. Once relaxed, the slab's remaining atoms are within 0.1 Å of their places, and no bond between them is broken or new.", "r²SCAN": 0.0}, {"member": "point 1 of an evenly scattered sequence", "note": "In r²SCAN: The Cl stays, and once relaxed lies 2.0 Å above the host's top, bonded to 3 Ru (2.50 to 2.51 Å). Nothing leaves within 395 fs. Once relaxed, the slab's remaining atoms are within 0.1 Å of their places, and no bond between them is broken or new. Its own record lists a doubt.", "r²SCAN": 0.0}]}, {"quantity": "the projectile's greatest depth beneath the host's highest atom, in Å", "methods_and_checks": ["Each value is from one trajectory of a neutral atom into a slab at rest, by Born–Oppenheimer dynamics in VASP in the functional that is named. It hasn't been checked against measurements."], "members": [{"member": "a point 0.1 Å from the highest Ru atom", "r²SCAN": -1.61}, {"member": "point 1 of an evenly scattered sequence", "note": "Its own record lists a doubt.", "r²SCAN": -1.39}]}, {"quantity": "the greatest kinetic energy of any of the slab's atoms, in eV", "methods_and_checks": ["Each value is from one trajectory of a neutral atom into a slab at rest, by Born–Oppenheimer dynamics in VASP in the functional that is named. It hasn't been checked against measurements."], "members": [{"member": "a point 0.1 Å from the highest Ru atom", "r²SCAN": 4.75}, {"member": "point 1 of an evenly scattered sequence", "note": "Its own record lists a doubt.", "r²SCAN": 3.16}]}, {"quantity": "the potential energy at the step with the greatest force on the projectile, in eV", "methods_and_checks": ["Single points in VASP on structures from one r²SCAN trajectory for each member, counted from the slab at rest and the projectile far away. All the methods share those structures, and what an impact leaves is partly chance, so their agreement doesn't make a jump between members a trend. No such energy has been checked against a measurement."], "members": [{"member": "a point 0.1 Å from the highest Ru atom", "r²SCAN": 3.16, "r²SCAN+rVV10": 2.95, "PBEsol": 2.59, "RPBE": 3.85}, {"member": "point 1 of an evenly scattered sequence", "note": "Its own record lists a doubt.", "r²SCAN": 1.93, "r²SCAN+rVV10": 1.71, "PBEsol": 1.3, "RPBE": 2.67}], "agreement": {"margin": 0.2, "all methods": {"on_each_member's_sign": {"agree": 2, "disagree": 0}, "on_each_pair's_order": {"agree": 1, "disagree": 0}}, "r²SCAN+rVV10 against r²SCAN": {"on_each_member's_sign": {"agree": 2, "disagree": 0}, "on_each_pair's_order": {"agree": 1, "disagree": 0}, "mean_difference": -0.215, "mean_absolute_difference_as_percent_of_the_mean_size": 8.4, "mean_absolute_difference_in_changes_between_members_as_percent_of_their_mean_size": 0.8}, "PBEsol against r²SCAN": {"on_each_member's_sign": {"agree": 2, "disagree": 0}, "on_each_pair's_order": {"agree": 1, "disagree": 0}, "mean_difference": -0.6, "mean_absolute_difference_as_percent_of_the_mean_size": 23.6, "mean_absolute_difference_in_changes_between_members_as_percent_of_their_mean_size": 4.9}, "RPBE against r²SCAN": {"on_each_member's_sign": {"agree": 2, "disagree": 0}, "on_each_pair's_order": {"agree": 1, "disagree": 0}, "mean_difference": 0.715, "mean_absolute_difference_as_percent_of_the_mean_size": 28.1, "mean_absolute_difference_in_changes_between_members_as_percent_of_their_mean_size": 4.1}}}, {"quantity": "the lasting energy of the relaxed slab and of all that left it, in eV", "methods_and_checks": ["Single points in VASP on structures from one r²SCAN trajectory for each member, counted from the slab at rest and the projectile far away. All the methods share those structures, and what an impact leaves is partly chance, so their agreement doesn't make a jump between members a trend. No such energy has been checked against a measurement. The periodic cells are small, which can change what leaves and the damage. Such cells were tested against much larger ones with Ar, on a learned potential. Where either cell lost an atom off its top, both lost as many in about 70%. The counts of broken bonds differed by 28% of their mean. Bonds are judged by distance."], "members": [{"member": "a point 0.1 Å from the highest Ru atom", "note": "One k-point couples the damage to its periodic images, so each method's value includes +0.04 eV, by which a shifted 2×2 mesh changes r²SCAN's on the same structures.", "r²SCAN": -3.89, "r²SCAN+rVV10": -4.09, "PBEsol": -4.18, "RPBE": -3.33}, {"member": "point 1 of an evenly scattered sequence", "note": "One k-point couples the damage to its periodic images, so each method's value includes +0.04 eV, by which a shifted 2×2 mesh changes r²SCAN's on the same structures. Its own record lists a doubt.", "r²SCAN": -3.89, "r²SCAN+rVV10": -4.09, "PBEsol": -4.18, "RPBE": -3.32}], "agreement": {"margin": 0.3, "all methods": {"on_each_member's_sign": {"agree": 2, "disagree": 0}, "on_each_pair's_order": {"agree": 0, "disagree": 0, "too_close_to_tell": 1}}, "r²SCAN+rVV10 against r²SCAN": {"on_each_member's_sign": {"agree": 2, "disagree": 0}, "on_each_pair's_order": {"agree": 0, "disagree": 0, "too_close_to_tell": 1}, "mean_difference": -0.2, "mean_absolute_difference_as_percent_of_the_mean_size": 5.1, "mean_absolute_difference_in_changes_between_members_as_percent_of_their_mean_size": null}, "PBEsol against r²SCAN": {"on_each_member's_sign": {"agree": 2, "disagree": 0}, "on_each_pair's_order": {"agree": 0, "disagree": 0, "too_close_to_tell": 1}, "mean_difference": -0.29, "mean_absolute_difference_as_percent_of_the_mean_size": 7.5, "mean_absolute_difference_in_changes_between_members_as_percent_of_their_mean_size": null}, "RPBE against r²SCAN": {"on_each_member's_sign": {"agree": 2, "disagree": 0}, "on_each_pair's_order": {"agree": 0, "disagree": 0, "too_close_to_tell": 1}, "mean_difference": 0.565, "mean_absolute_difference_as_percent_of_the_mean_size": 14.5, "mean_absolute_difference_in_changes_between_members_as_percent_of_their_mean_size": null}}}]}